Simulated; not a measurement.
{"formula": "La2CuRhO6", "space_group": "P2_1/m", "property": "magnetic ground state among collinear orders", "method": {"name": "r²SCAN", "program": "dft", "known_error": "On oxides and halides that come out as metals without a U in our tests, it told rightly whether a magnet has a net moment or is an antiferromagnet in 25 of 44, and gave moments to 32 of 38 that have no magnetic order. Its competing phases and elements may have used any of our builds. Put on one zero, their energies agreed within 0.13 meV per atom in nine of ten, but about one magnetic run in fifty ended in another state."}, "notes": ["The moments are spins alone, and a site's is that within a sphere whose radius is about 0.4 of its atom's shortest bond.", "A label such as Cu1 counts that element's sites, in the structure's order.", "Without a U, r²SCAN can turn an insulating oxide or halide with moments into a metal.", "r²SCAN can give a metal moments that are too large, or that the real one lacks, and can choose the wrong order."], "caution": "Some of these results are doubtful; see the notes after them.", "values": {"magnetic_order": "antiferromagnetic", "kind_of_order_is_decided_in_this_method": true, "net_moment_μB_per_formula_unit": 0.0, "site_moments_μB": {"Cu1": [0.64, -0.64], "Cu2": [0.67, -0.67], "Rh1": [0.27, -0.27], "Rh2": [0.06, -0.02], "O5": [0.1, -0.1], "O6": [0.05, -0.05], "O8": [0.09, -0.09]}, "list_of_orders": [{"order": "spins opposed in all of the Cu1–Cu1 pairs at 3.82 Å, all of the Cu2–Cu2 pairs at 3.82 Å, none of the Rh1–Rh1 pairs at 3.82 Å, all of the Cu1–Cu2 pairs at 3.83 Å and none of the Rh1–Rh2 pairs at 3.83 Å (0.5 μB on Cu and 0.4 μB on Rh)", "energy_meV_per_magnetic_atom": -21}, {"order": "spins opposed in all of the Cu1–Cu1 pairs at 3.82 Å, all of the Cu2–Cu2 pairs at 3.82 Å, none of the Rh1–Rh1 pairs at 3.82 Å, all of the Cu1–Cu2 pairs at 3.83 Å and none of the Rh1–Rh2 pairs at 3.83 Å (0.5 μB on Cu and 0.3 μB on Rh)", "energy_meV_per_magnetic_atom": -16.1}, {"order": "spins opposed in all of the Cu1–Cu1 pairs at 3.82 Å, all of the Cu2–Cu2 pairs at 3.82 Å, all of the Cu1–Cu2 pairs at 3.83 Å and all of the Rh1–Rh2 pairs at 3.83 Å (0.5 μB on Cu)", "energy_meV_per_magnetic_atom": -7.9}, {"order": "spins opposed in none of the Cu1–Cu1 pairs at 3.82 Å, none of the Cu2–Cu2 pairs at 3.82 Å, none of the Rh1–Rh1 pairs at 3.82 Å, all of the Cu1–Cu2 pairs at 3.83 Å and none of the Rh1–Rh2 pairs at 3.83 Å (0.3 μB on Cu and 0.3 μB on Rh)", "energy_meV_per_magnetic_atom": 0}]}, "structure": {"cell": {"a": 7.783, "b": 7.777, "c": 8.042, "beta": 90.94}, "sites": [["La", "2e", 0.2189, 0.25, 0.2513], ["La", "2e", 0.2327, 0.25, 0.7863], ["La", "2e", 0.7232, 0.25, 0.781], ["La", "2e", 0.7268, 0.25, 0.2649], ["Cu", "2a", 0, 0, 0], ["Cu", "2b", 0.5, 0, 0], ["Rh", "2c", 0, 0, 0.5], ["Rh", "2d", 0.5, 0, 0.5], ["O", "2e", 0.0715, 0.25, 0.5288], ["O", "2e", 0.462, 0.25, 0.4354], ["O", "2e", 0.5276, 0.25, 0.0293], ["O", "2e", 0.9768, 0.25, 0.9674], ["O", "4f", 0.0413, 0.5415, 0.7439], ["O", "4f", 0.248, 0.557, 0.4547], ["O", "4f", 0.2492, 0.0281, 0.036], ["O", "4f", 0.4576, 0.0441, 0.7444]], "relaxed_in": "r²SCAN", "starting_structure": "a guess, made by putting other elements into another crystal's structure, and relaxing or resizing it with learned potentials"}, "ground_state": {"method": "r²SCAN", "program": "dft", "energy_above_hull_meV_per_atom": 0}, "notes_on_the_results": {"notes": ["By their coarse meshes of k-points, the list's energies can be several meV off.", "Spins are opposed in all of the Cu1–Cu1 pairs at 3.89 Å and in all of the Cu2–Cu2 pairs at 3.89 Å. The spins form alternating (110) layers, 2.8 Å apart. The pairs that O bridges at over 140° are Rh–O–Rh at 3.89 Å (146°), all opposed; Cu–O–Cu at 3.89 Å (159 to 162°), all opposed; and Cu–O–Rh at 4.02 Å (154°), all parallel.", "This is the lowest state found from 52 collinear starts. The list's distances and energies, per Cu, are from rougher runs with fewer k-points, on the structure relaxed from parallel spins. The order that ends lowest has all of Cu1–Cu1 at 3.82 Å, all of Cu2–Cu2 at 3.82 Å, all of Rh1–Rh1 at 3.82 Å and all of Cu1–Cu2 at 3.83 Å opposed. With the two compared states relaxed and with the full k-points, this state lies 30 meV per Cu below the state that parallel spins led to. The order that is lowest in the list ends 5.7 meV per Cu above this one. Some spins of a parallel start turned over by themselves, so there is no relaxed parallel state to compare with. One of the rougher runs did end with its spins parallel (no moment on Cu), at +12.0 on the list's scale. The list leaves out further states, from −3.5 up."]}}